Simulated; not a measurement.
{"property": "how strain changes a point defect's energies", "host": "wurtzite AlN", "formula": "AlN", "defect": "Ca on a site of Al paired with an interstitial H", "symbol": "Ca_Al–H_i", "method": "Plane-wave PAW DFT, in a supercell of 300 sites with one k-point at Γ, Gaussian smearing of 0.01 eV and no symmetry, at 0 K and without vibrations, dispersion or spin–orbit coupling. Each charge starts from its own lowest site, structure and spin, which a search of many sites, rebonded shapes and random moves had found in r²SCAN and HSE06, without strain and with an older build. HSE06 relaxed the atoms to 0.005 eV/Å without strain, and to 0.01 at each strain of the series. DD-r²SCAN and r²SCAN each moved the atoms again, without strain. Each method has its own lattice and elastic constants, and its cutoff's middle is 510 eV in HSE06, 570 eV in DD-r²SCAN and 570 eV in r²SCAN. DD-r²SCAN is a dielectric-dependent global hybrid on r²SCAN, whose 23.6% of exact exchange is the inverse of r²SCAN's optical permittivity. G₀W₀ gives only the slope of the host's gap, on r²SCAN's orbitals and lattice and among 6×6×2 k-points, and warned that its gap or screening isn't converged. Each relaxed cell was searched for lower electronic states, with an open shell's net spin held. A strained one starts from the unstrained structure and magnetic order, so another form may come lower under strain. Dipoles come from the stress less the perfect supercell's, averaged over the defect's own symmetry. Charged formation energies have Kumagai and Oba's correction, with r²SCAN's static permittivity and its slope in the strain. Their dipoles take the band edge's own slope, in place of the program's estimated offset.", "known_error": "Against measurements, and as a share of their mean size, HSE06 missed the volumes of 12 dopants in Si, Ge, GaAs and diamond by 20% on average, the pressure shifts of 16 levels in Si, Ge, GaAs and InP by 19%, and the traceless dipoles of 6 defects in Si and diamond by 26%, with every clear sign right. Most of those levels' shifts are largely the band's own. No other host was checked, and so no oxide or nitride.", "definitions": "Strain and stress are positive in tension. The conventional cell's a lies along x and its b in the plane of x and y, and tensors are listed as xx, yy, zz, yz, xz and xy. The elastic dipole is minus the formation energy's slope in the strain, with the atoms' chemical potentials fixed. The relaxation volume is that energy's slope in the pressure, where 1 Å³ is 6.24 meV/GPa. It's the crystal's change of volume at a fixed number of sites. An atom's listed neighbours are only its nearest, and may leave out bonds that are over about a tenth longer. A charged defect's values depend on where its electrons go, and have the Fermi level tied to the valence band's top unless they name the conduction band. Where a strain splits either edge, dipoles and slopes take its mean, while the series takes the highest valence state and the lowest conduction one. Under biaxial strain the crystal is a film on the named plane with a free face, and under uniaxial stress a bar along the named direction with free sides, both by linear elasticity. Slopes are for the printed orientation under each equivalent plane or direction. The series takes at each sign the one that lowers the energy most, as if the defect could turn. Each charge is oriented and turned by itself, so the difference of two charges' printed slopes needn't be a level's. The values hold only for the printed form and its copies under the host's symmetry. Any form on an unlike site or along an unlike bond (basal instead of along c, or the reverse) wasn't strained, though it can lie close in energy and have slopes of the other sign.", "notes": ["At the charge -2: In the search this pair lay above its separated parts at every Fermi level, so it isn't bound, and would last only while they can't move."], "host_crystal": {"space_group": "P6_3mc", "a_b_c_Å": {"HSE06": [3.105, 3.105, 4.968], "DD-r²SCAN": [3.094, 3.094, 4.951], "r²SCAN": [3.107, 3.107, 4.979]}, "volume_per_atom_Å3": {"HSE06": 10.37, "DD-r²SCAN": 10.26, "r²SCAN": 10.41}, "bulk_modulus_GPa": {"HSE06": 212, "DD-r²SCAN": 220, "r²SCAN": 210}, "elastic_constants_in_HSE06_GPa": {"C11": 406, "C12": 140, "C13": 110, "C33": 381, "C44": 123, "C66": 133}, "band_gap_eV": {"HSE06": 5.62, "DD-r²SCAN": 6.79, "r²SCAN": 4.91}, "gap_under_pressure_meV_per_GPa": {"HSE06": 43.7, "DD-r²SCAN": 43.8, "r²SCAN": 42.1, "G₀W₀": 47.5}, "dipole_to_add_per_unit_charge_for_the_conduction_band_in_HSE06_eV": [12.2, 12.2, 4.4, 0.0, 0.0, 0.0]}, "states": [{"charge": 1, "net_spin_μB": 1, "structure_in_HSE06": {"point_group_within_0.04_Å": "1", "in_words": "One Ca has 4 N at 2.17 to 2.24 Å and 3 Al at 3.07 to 3.10 Å, and lies 0.17 Å from a site of Al, which in the perfect crystal has 4 neighbours at a mean 1.89 Å. One H lies between the sites, with 1 N at 1.02 Å. The host's other largest moves are N by 0.44 Å and N by 0.42 Å. The largest moments, in μB, are 0.65 on N.", "nearest_atoms_Å": ["H 1.37 0.75 -0.45", "Ca -1.37 -0.75 0.45", "N 0.52 0.27 -0.15", "Al 0.20 0.08 -2.06", "N -1.38 -2.85 -0.06", "N -1.39 -0.82 2.68", "N -3.28 0.26 -0.13", "Al -1.39 -2.71 -1.91", "Al -3.00 0.09 -2.04"]}, "Bader_charges_and_volumes_in_HSE06": "Ca +1.47 e and 11.2 Å³; H +0.36 e and 2.0 Å³; the perfect host's Al +2.48 e and 3.7 Å³; the perfect host's N -2.48 e and 17.0 Å³", "elastic_dipole_eV": {"HSE06": [16.4, 16.3, 21.8, -0.5, 0.5, 0.0], "DD-r²SCAN": [17.2, 16.9, 22.5, -0.5, 0.5, 0.0], "r²SCAN": [16.3, 16.4, 21.8, -0.4, 0.4, -0.1]}, "relaxation_volume_Å3": {"HSE06": 13.9, "DD-r²SCAN": 13.9, "r²SCAN": 14.1}, "relaxation_volume_with_the_Fermi_level_at_the_conduction_band_Å3": {"HSE06": 20.9, "DD-r²SCAN": 20.9, "r²SCAN": 20.8}, "slopes_of_the_formation_energy": {"meV_per_%_of_biaxial_strain": {"(0 0 1)": {"HSE06": -201, "DD-r²SCAN": -214, "r²SCAN": -206}}, "meV_per_%_of_strain_under_uniaxial_stress": {"[1 0 0], [0 1 0]": {"HSE06": -72, "DD-r²SCAN": -77, "r²SCAN": -74}, "[1 1 0]": {"HSE06": -71, "DD-r²SCAN": -75, "r²SCAN": -73}}}}, {"charge": 0, "net_spin_μB": 0, "structure_in_HSE06": {"point_group_within_0.1_Å": "m", "in_words": "One Ca has 4 N at 2.18 to 2.24 Å and 7 Al at 3.08 to 3.17 Å, and lies on a site of Al, which in the perfect crystal has 4 neighbours at a mean 1.89 Å. One H lies between the sites, with 1 N at 1.02 Å. One N has 1 H at 1.02 Å, 3 Al at 1.93 to 1.95 Å and 1 Ca at 2.23 Å, and lies 0.47 Å from a site of N, which in the perfect crystal has 4 neighbours at a mean 1.89 Å.", "nearest_atoms_Å": ["N 0.34 0.19 -0.12", "H 1.18 0.68 -0.43", "Ca -1.51 -0.87 0.55", "Al 1.63 -0.98 0.68", "Al -0.03 1.91 0.68", "Al -0.02 -0.01 -2.02", "N -3.38 0.11 -0.03", "N -1.59 -2.98 -0.03", "N -1.59 -0.92 2.78", "Al -3.22 0.00 -1.86", "Al -1.60 -2.79 -1.86", "Al -0.04 -0.02 3.20", "Al -3.21 1.80 0.64"]}, "Bader_charges_and_volumes_in_HSE06": "Ca +1.45 e and 11.1 Å³; H +0.35 e and 2.0 Å³; N -2.05 e and 14.5 Å³", "elastic_dipole_eV": {"HSE06": [19.9, 19.9, 15.4, -0.2, -0.3, 0.0], "DD-r²SCAN": [20.7, 20.6, 15.9, -0.2, -0.4, 0.0], "r²SCAN": [19.8, 19.8, 15.3, -0.2, -0.4, 0.0]}, "relaxation_volume_Å3": {"HSE06": 13.7, "DD-r²SCAN": 13.7, "r²SCAN": 13.8}, "slopes_of_the_formation_energy": {"meV_per_%_of_biaxial_strain": {"(0 0 1)": {"HSE06": -308, "DD-r²SCAN": -324, "r²SCAN": -311}}, "meV_per_%_of_strain_under_uniaxial_stress": {"[1 0 0], [1 1 0], [0 1 0]": {"HSE06": -109, "DD-r²SCAN": -115, "r²SCAN": -111}}}}, {"charge": -2, "net_spin_μB": 0, "structure_in_HSE06": {"point_group_within_0.1_Å": "m", "in_words": "One H lies between the sites, with 3 Al at 1.80 to 1.81 Å and 1 Ca at 2.37 Å. One Ca has 4 N at 2.20 to 2.27 Å, 1 H at 2.37 Å, 2 Al at 2.93 Å and 5 Al at 3.09 to 3.17 Å, and lies on a site of Al, which in the perfect crystal has 4 neighbours at a mean 1.89 Å. The host's other largest moves are N by 0.38 Å and N by 0.38 Å.", "nearest_atoms_Å": ["Ca -0.73 0.42 0.84", "H 0.73 -0.42 -0.84", "Al 0.82 1.26 -1.50", "Al 2.19 -1.27 -1.48", "Al -0.68 -1.34 -1.50", "N 1.07 1.56 0.32", "N -0.82 -1.71 0.32", "N -2.58 1.49 0.27", "N -0.78 0.45 3.11", "Al 2.38 0.48 0.96", "Al 0.78 -2.31 0.96", "Al -2.41 1.39 -1.56", "Al 0.78 1.36 3.47", "Al -0.79 -1.35 3.47"]}, "Bader_charges_and_volumes_in_HSE06": "H -0.83 e and 5.8 Å³; Ca +1.43 e and 10.9 Å³", "elastic_dipole_eV": {"HSE06": [29.8, 30.6, 8.2, -0.8, 1.4, 0.7], "DD-r²SCAN": [30.8, 31.7, 8.7, -0.8, 1.4, 0.7], "r²SCAN": [29.3, 30.1, 7.7, -0.8, 1.4, 0.7]}, "relaxation_volume_Å3": {"HSE06": 16.6, "DD-r²SCAN": 16.5, "r²SCAN": 16.4}, "relaxation_volume_with_the_Fermi_level_at_the_conduction_band_Å3": {"HSE06": 2.6, "DD-r²SCAN": 2.5, "r²SCAN": 2.9}, "slopes_of_the_formation_energy": {"meV_per_%_of_biaxial_strain": {"(0 0 1)": {"HSE06": -556, "DD-r²SCAN": -575, "r²SCAN": -552}}, "meV_per_%_of_strain_under_uniaxial_stress": {"[1 0 0], [0 1 0]": {"HSE06": -192, "DD-r²SCAN": -199, "r²SCAN": -191}, "[1 1 0]": {"HSE06": -208, "DD-r²SCAN": -216, "r²SCAN": -208}}}}], "levels": [{"transition": "(+1/0)", "above_the_valence_band_eV": {"HSE06": 0.5, "DD-r²SCAN": 1.04, "r²SCAN": 0.08}, "growth_of_its_distance_from_the_valence_band_meV_per_GPa": {"HSE06": -1, "DD-r²SCAN": -1, "r²SCAN": -1}, "growth_of_its_distance_from_the_conduction_band_meV_per_GPa": {"HSE06": 45, "DD-r²SCAN": 45, "r²SCAN": 44}}, {"transition": "(0/-2)", "above_the_valence_band_eV": {"HSE06": 4.16, "DD-r²SCAN": 4.68, "r²SCAN": 3.55}, "growth_of_its_distance_from_the_valence_band_meV_per_GPa": {"HSE06": 9, "DD-r²SCAN": 9, "r²SCAN": 8}, "growth_of_its_distance_from_the_conduction_band_meV_per_GPa": {"HSE06": 35, "DD-r²SCAN": 35, "r²SCAN": 34}}], "agreement_of_the_methods": "Each of the defect's volumes and slopes has 3 methods. Of the 16 that aren't close to zero, they agree on every sign, and their range is a median 4% of the largest size. They agree on the order of the charges' volumes.", "series_in_HSE06": {"hydrostatic_pressure": {"volume_change_%": [-1.5, 0.0, 1.5], "pressure_GPa": [3.27, 0.0, -3.08], "band_gap_eV": [5.761, 5.623, 5.485], "charge_+1": {"change_in_formation_energy_meV": [278, 0, -273], "the_same_at_the_conduction_band_meV": [416, 0, -411], "mean_distance_from_Ca_to_its_4_nearest_N_Å": [2.204, 2.216, 2.228], "mean_distance_from_H_to_its_1_nearest_N_Å": [1.021, 1.022, 1.022]}, "charge_0": {"change_in_formation_energy_meV": [275, 0, -270], "mean_distance_from_Ca_to_its_4_nearest_N_Å": [2.197, 2.209, 2.221], "mean_distance_from_H_to_its_1_nearest_N_Å": [1.018, 1.019, 1.02]}, "charge_-2": {"change_in_formation_energy_meV": [329, 0, -325], "mean_distance_from_H_to_its_3_nearest_Al_Å": [1.801, 1.807, 1.812], "mean_distance_from_Ca_to_its_4_nearest_N_Å": [2.208, 2.219, 2.23]}, "(+1/0)_above_the_valence_band_eV": [0.499, 0.502, 0.505], "(0/-2)_above_the_valence_band_eV": [4.189, 4.135]}, "biaxial_strain_on_(0 0 1)": {"strain_%": [-2.0, -1.0, 0.0, 1.0, 2.0], "stress_GPa": [-10.51, -5.05, 0.0, 4.65, 8.92], "volume_change_per_unit_strain": 1.42, "band_gap_eV": [6.014, 5.84, 5.623, 5.405, 5.189], "rise_of_the_valence_top_beyond_its_mean_slope_meV": [28, -2, 0, -4, -15], "charge_+1": {"change_in_formation_energy_meV": [406, 193, 0, -208, -431], "the_same_at_the_conduction_band_meV": [797, 410, 0, -426, -865], "mean_distance_from_Ca_to_its_4_nearest_N_Å": [2.188, 2.202, 2.216, 2.231, 2.247], "mean_distance_from_H_to_its_1_nearest_N_Å": [1.021, 1.021, 1.022, 1.022, 1.023]}, "charge_0": {"change_in_formation_energy_meV": [602, 305, 0, -311, -624], "mean_distance_from_Ca_to_its_4_nearest_N_Å": [2.183, 2.195, 2.209, 2.224, 2.239], "mean_distance_from_H_to_its_1_nearest_N_Å": [1.018, 1.018, 1.019, 1.02, 1.021]}, "charge_-2": {"change_in_formation_energy_meV": [1036, 558, 0, -553, -1099], "mean_distance_from_H_to_its_3_nearest_Al_Å": [1.771, 1.789, 1.807, 1.825, 1.841], "mean_distance_from_Ca_to_its_4_nearest_N_Å": [2.192, 2.206, 2.219, 2.233, 2.247]}, "(+1/0)_above_the_valence_band_eV": [0.698, 0.615, 0.502, 0.4, 0.309]}, "uniaxial_stress_along_[1 0 0]_unless_another_is_named": {"strain_%": [-1.0, 0.0, 1.0], "stress_GPa": [-3.53, 0.0, 3.35], "volume_change_per_unit_strain": 0.51, "band_gap_eV": [5.698, 5.623, 5.544], "charge_+1": {"direction": ["[1 1 0]", null, "[1 0 0]"], "change_in_formation_energy_meV": [66, 0, -76], "the_same_at_the_conduction_band_meV": [142, 0, -155], "mean_distance_from_Ca_to_its_4_nearest_N_Å": [2.211, 2.216, 2.223], "mean_distance_from_H_to_its_1_nearest_N_Å": [1.022, 1.022, 1.022]}, "charge_0": {"change_in_formation_energy_meV": [107, 0, -112], "mean_distance_from_Ca_to_its_4_nearest_N_Å": [2.204, 2.209, 2.215], "mean_distance_from_H_to_its_1_nearest_N_Å": [1.019, 1.019, 1.02]}, "charge_-2": {"direction": ["[1 0 0]", null, "[1 1 0]"], "change_in_formation_energy_meV": [191, 0, -208], "mean_distance_from_H_to_its_3_nearest_Al_Å": [1.802, 1.807, 1.815], "mean_distance_from_Ca_to_its_4_nearest_N_Å": [2.214, 2.219, 2.224]}, "(+1/0)_above_the_valence_band_eV": [0.542, 0.502, 0.466]}}, "run_times": ["HSE06 relaxation and search for lower states of the perfect supercell, in the DFT code (300 atoms): 30 s on one H100.", "HSE06 relaxation and search for lower states, in the DFT code, 3 runs (301 atoms): 33 to 38 s each on one H100.", "HSE06 relaxations and searches for lower states under strain of the perfect supercell, in the DFT code, 4 runs (300 atoms): 50 to 97 s each on one H200.", "HSE06 relaxations and searches for lower states under strain, in the DFT code, 3 runs (301 atoms): 199 to 216 s each on one H100.", "DD-r²SCAN relaxation and search for lower states of the perfect supercell, in the DFT code (300 atoms): 43 s on one H200.", "DD-r²SCAN relaxation and search for lower states, in the DFT code, 3 runs (301 atoms): 41 to 56 s each on one H100.", "r²SCAN relaxation and search for lower states of the perfect supercell, in the DFT code (300 atoms): 66 s on 16 vCPUs (AMD EPYC).", "r²SCAN relaxation and search for lower states, in the DFT code, 3 runs (301 atoms): 138 to 270 s each on 16 vCPUs (AMD EPYC 9755)."]}